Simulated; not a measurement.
{"formula": "Ba2Pd2In", "space_group": "Fdd2", "property": "plasma frequency and Fermi velocity", "method": {"name": "r²SCAN", "program": "The DFT code and BoltzTraP2 26.3.1", "known_error": "In our tests on 28 metals, its plasma frequencies missed the measured ones by 13% in the median and were mostly too high, most of all in the magnets Fe and FeSn, at 1.7 and 2.6 times the measured."}, "notes": ["BoltzTraP2 interpolated the bands from 313 irreducible k-points. The sums over the Fermi surface are at 300 K, without spin–orbit coupling. The plasma frequency is Drude's, unscreened. All electrons are taken to have one mean free path λ, which isn't calculated. Correlations that make electrons heavier are left out."], "caution": "The crystal's structure or ground state is in some doubt; see the notes after the results.", "values": {"plasma_frequency_eV": 2.22, "rms_fermi_velocity_1e5_m_per_s": 2.89, "resistivity_times_mean_free_path_1e-16_ohm_m2": 32.0, "lowest_plasma_frequency_eV": 1.89, "highest_plasma_frequency_eV": 2.46, "resistivity_times_mean_free_path_along_best_axis_1e-16_ohm_m2": 28.0, "resistivity_times_mean_free_path_along_worst_axis_1e-16_ohm_m2": 39.7}, "structure": {"cell": {"a": 11.051, "b": 16.651, "c": 6.245}, "sites": [["Ba", "16b", 0.0799, 0.1996, 0], ["Pd", "16b", 0.0836, 0.1282, 0.5012], ["In", "8a", 0, 0, 0.2626]], "relaxed_in": "r²SCAN", "starting_structure": "a guess, made by putting other elements into a structure that a learned potential had relaxed, and scaling its cell"}, "ground_state": {"method": "r²SCAN", "program": "dft", "energy_above_hull_meV_per_atom": 10, "magnetic_order": "none"}, "notes_on_the_results": {"notes": ["The plasma frequency is 2.46 eV along b, 2.28 along a and 1.89 along c, with a root mean square of 2.22. On their own k-mesh, these sums have 0.65 states per eV and atom at the Fermi level.", "The resistivity times λ is 28.0 × 10⁻¹⁶ Ω m² along a, 30.4 along b and 39.7 along c, with a harmonic mean of 32.0.", "The remaining notes are on the crystal's structure and ground state.", "The crystal lies 10 meV per atom above another structure of this formula, one built by analogy with a form of Sr₂Pd₂In, in space group C2/c."]}, "run_times": {"this_property": ["r²SCAN single point with band energies, 5 runs (10 atoms, 160 k-points): from 15 s (bands at 51 k-points) to 67 s (bands at 320 k-points) on 16 vCPUs (Intel Xeon), summing to 3.2 min.", "BoltzTraP2, band interpolation and Boltzmann transport, 3 runs (10 atoms, 6 bands): from 4 s (51 irreducible k-points) to 5 s (313 irreducible k-points) on 4 vCPUs (AMD EPYC), summing to 13 s.", "Together these used 53 vCPU-minutes."]}}